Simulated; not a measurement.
{"formula": "Cs2FeMoS4", "space_group": "Fddd", "property": "magnetic ground state among collinear orders", "method": {"name": "r²SCAN+rVV10", "program": "dft", "known_error": "On insulators without a U in our tests, it told rightly whether a magnet has a net moment or is an antiferromagnet in 124 of 135, missed measured ordered moments by 0.4 μB on average, and gave an order to 9 of 22 that really have none. Its competing phases and elements may have used any of our builds. Put on one zero, their energies agreed within 0.13 meV per atom in nine of ten, but about one magnetic run in fifty ended in another state."}, "notes": ["The moments are spins alone, and a site's is that within a sphere whose radius is about 0.4 of its atom's shortest bond.", "r²SCAN's large moments can open a gap in a chalcogenide or pnictide of Fe, Co or Ni that is really a metal, as FeSe is, though a real gap may also be over twice as wide."], "caution": "Some of these results are doubtful; see the notes after them.", "structure": {"origin_choice": 2, "cell": {"a": 5.586, "b": 13.811, "c": 24.428}, "sites": [["Cs", "16g", 0.125, 0.125, 0.4485], ["Fe", "8a", 0.125, 0.125, 0.125], ["Mo", "8b", 0.125, 0.125, 0.625], ["S", "32h", 0.1274, 0.2829, 0.9265]], "relaxed_in": "r²SCAN+rVV10", "starting_structure": "a guess, made by putting other elements into another crystal's structure, and relaxing or resizing it with learned potentials"}, "values": {"magnetic_order": "ferrimagnetic", "kind_of_order_is_decided_in_this_method": false, "net_moment_μB_per_formula_unit": 2.0, "magnetisation_T": 0.099, "site_moments_μB": {"Fe": 2.84, "Mo": -0.81, "S": 0.03}, "list_of_orders": [{"order": "parallel spins on Fe with Mo opposed", "energy_meV_per_magnetic_atom": 0}, {"order": "spins opposed in none of the Fe–Fe pairs at 5.59 Å, half at 7.15 Å and none at 7.45 Å", "energy_meV_per_magnetic_atom": 0.1}, {"order": "spins opposed in none of the Fe–Fe pairs at 5.59 Å, all at 7.15 Å and none at 7.45 Å", "energy_meV_per_magnetic_atom": 0.2}, {"order": "spins opposed in none of the Fe–Fe pairs at 5.59 Å, half at 7.15 Å and all at 7.45 Å", "energy_meV_per_magnetic_atom": 1.8}, {"order": "spins opposed in all of the Fe–Fe pairs at 5.59 Å, 3/4 at 7.15 Å and half at 7.45 Å (0.5 μB on Mo)", "energy_meV_per_magnetic_atom": 40}]}, "ground_state": {"method": "r²SCAN+rVV10", "program": "dft", "energy_above_hull_meV_per_atom": 15}, "notes_on_the_results": {"notes": ["By their coarse meshes of k-points, the list's energies can be several meV off.", "The magnetic order is undecided, since the lowest states are too close to rank with confidence. One of them has opposed spins and no net moment, and the values are for another. Spins are opposed in all of the Fe–Mo pairs at 2.79 Å.", "This is the lowest state found from 12 collinear starts. The list's distances and energies, per Fe or Mo atom, are from rougher runs with fewer k-points, on the structure relaxed from parallel spins. With the full k-points, and relaxed only where that promised a gain, the best other state whose large spins aren't parallel lies 0.1 meV per Fe or Mo atom higher. In the rougher runs, an opposed order at +1.8 meV per Fe or Mo atom has a gap in r²SCAN+rVV10 that is 0.09 eV wider than parallel spins'. The list leaves out further states, from +40 up."]}}